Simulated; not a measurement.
{"film": "amorphous In–Ga–Zn oxide (In:Ga:Zn = 1:3:2)", "defect": "one added O", "series": "Added O atoms in amorphous In–Ga–Zn oxide (In:Ga:Zn = 1:3:2), from site to site", "method": "Plane-wave PAW DFT in our DFT code, at the one k-point (¼, ¼, ¼) and at the film's own fixed lattice. r²SCAN found the structures, with the middle of a smooth cutoff at 330 eV in the searches and then at 540 eV. HSE06, DD-PBE0 and HISS are single points at those structures, at 510 eV. DD-PBE0 has 1/ε∞ = 0.294 of exact exchange, by the film's calculated ε∞, and HISS is a double range-separated hybrid. An even number of electrons was relaxed without spin, and then tested for a lower magnetic state in r²SCAN, but in the hybrids only at a peroxide's saddles with a narrow gap. \"HSE06, relaxed\" is no single point, but has each structure converged again in HSE06. At each charge DFT relaxed starting structures about the site. Where a first round of those gave a form of the wanted sort, with an even number of electrons, a learned potential proposed more. The lowest form of that sort was taken, which needn't be the lowest in the cell. Where hops were searched, it then settled, step by step, into any lower minimum that it reaches with its charge kept, either over less than 0.2 eV or, if that minimum is no hop away, by a way no higher than its lowest hop. The film wasn't annealed about it. At −2 the added O is an oxide ion like the rest, and is taken to be the one that is left over when all O are matched to the perfect film's sites by the least movement. At 0 two O are bonded, as a peroxide. The first starts lay within about 3.5 Å of the chosen O, and were followed wherever they relaxed to. The charge −1, which has one hole within 4.2 Å of the added O, was searched from their forms. A single hole counts as trapped if two atoms have at least 0.45 of its spin in r²SCAN, by Hirshfeld's moments. r²SCAN tends to spread a hole, and to distort the film too little about it. It may find none where a hybrid would, and the hybrids' single points may bind one too weakly. That, or a missed form, would make the correlation energy U too low. So a hole was also relaxed in HSE06 directly, with the metals pushed back from one O near the defect, and the spin set there. It began from r²SCAN's lowest minimum, or from the form with no hole, and r²SCAN's starts may include its result. In \"HSE06, relaxed\", levels and comparisons between sites take the lower of the two forms, unless that hole went over 4.2 Å away. Where it's over 0.1 eV the lower, those comparisons leave out the other methods' values that involve this charge, as a film's means always do. They leave out those values in every method where HSE06's hole didn't stay at the defect, and r²SCAN's lies over 0.2 eV above one that spread or went elsewhere. A hop moves the defect by over 1.5 Å, or changes which anions are bonded to each other. It keeps its charge all the way, and in r²SCAN has a barrier back of at least 0.15 eV. Ways on which the charge leaves for a band weren't aimed at, and don't count. An oxide ion often moves by pushing on the next, so any O within 3 Å of it may make that move. But where the spare's own place moves no more than 1.5 Å, it's called a rearrangement, and isn't ranked among the ion's hops. A peroxide's paths were searched without spin, so a lower one on which its two holes part would be missed. A hop's barrier is r²SCAN's highest saddle over the start, with no zero-point energy or correction for images. Where it has several, those within 0.1 eV of that one were tested too, and some lower ones, as where its prefactor is large. So was every saddle at which a peroxide's bond is over 1.6 Å long, or shared with a third O, as the hybrids raise those. Its rate adds the waiting time over any of them that lengthens the wait by a quarter or more in some method. An untested one may still be the slowest. A rate is along that one way, and counts no time in any minimum but the start. A hop's end may fall further. A single hop may be undone, so these aren't the activation energies of diffusion. Climbing-image nudged elastic bands (NEBs) ran towards the likeliest neighbouring minima. A saddle was sought at each hump, and any that converged was relaxed down both sides, until saddles, or NEBs with no hump, joined the two ends, or a few rounds had run. The lowest hops found are given, with each sort of end in turn. Rates are from harmonic transition-state theory with quantum modes and no thermal expansion, times Skodje and Truhlar's tunnelling factor for a parabolic barrier. A prefactor is one saddle's rate divided by exp(−barrier/kT), so it includes the zero-point energy, which the barrier leaves out. Every method's rate has r²SCAN's prefactor, in which any other mode within 15 cm⁻¹ of zero counts as 15. The modes are the whole cell's, at the lower cutoff. Structures and charges are r²SCAN's. A way that was still unjoined after a few rounds of NEBs was dropped, unless those put it under every joined hop, in which case more were run. In, Ga and Zn count as bonded to O, F or N within 2.65, 2.35 and 2.5 Å, and to Cl within 0.35 more. Two anions are bonded within 2.1 Å, or 2.3 with Cl. A metal's count of O leaves out an added O₂. Its bond to O is broken or made if it passes that length by 0.15 Å on both sides.", "film's_making": "The film is modelled by 8 cubic, periodic and stoichiometric cells of 168 atoms, with no surface and no hydrogen of their own. A learned potential cooled each from a melt, at 10 K/ps from 1,900 to 700 K, at no pressure. r²SCAN relaxed the cells to zero pressure, though a cube keeps a shear stress of about 1 GPa, and aged them: it put a vacancy (neutral, and +2) or a proton at each O, or a hydride beside each metal atom, relaxed, undid that and relaxed again, and kept any form that was over 0.04 eV lower with no O–O or metal–metal bond. A wider search can still find lower ones. A sputtered or ALD film isn't made so, and its structure may differ.", "known_errors": "At 14 sites of seven such defects in two compositions, r²SCAN's search was repeated with about twice the starts and paths. Two, of F and Cl in an O's place, found lower starts and hadn't ended. Of the others' 14 lowest barriers, eight stayed within 0.05 eV, and six fell, by 3 to 23%, so a lower hop is often missed. Converged again in cells four times as large, in r²SCAN at the lower cutoff, 13 barriers moved by 0.06 eV (root mean square; 4% of their mean), and one of them by about 20%. Another, which moves 26 atoms, didn't converge there. At the same structures, 94 r²SCAN barriers, none of them O₂'s, differed in VASP by 0.05 eV (root mean square; 4% of their mean), and the oxide ion's by 9%. Against the RPA at the same structures, 131 barriers of F, Cl, N₂ and the oxide ion differed by 8% in r²SCAN, 4% in HSE06, 5% in DD-PBE0 and 14% in HISS (root mean squares, over their mean of 1.3 eV). But 31 of a peroxide were on average 5% under the RPA's in r²SCAN, and 28% over it in HSE06, 33% in DD-PBE0 and 55% in HISS. These defects' prefactors weren't tested, and nor was the harmonic approximation.", "lab_check": "We know of no measured barrier or rate that is surely this defect's, so these values are unchecked.", "cell": {"atoms": "In12 Ga36 Zn24 O96", "side_Å": 12.78, "film's_density_g/cm³": 5.48}, "site": "cell 3, site 142, an O that was chosen at random, apart from its cell's others", "charges": [{"charge": "−2", "start": {"it_is": "an oxide ion", "its_anions": [{"atom": "O", "its_metals_(and_how_many_O_each_has)": "Ga at 1.89 Å (4 O), Ga at 2.02 Å (5 O), Ga at 2.16 Å (6 O)", "Bader_charge_e": -1.33}]}, "other_charges'_lowest_forms,_with_electrons_at_the_conduction_edge": {"0": {"away_Å": 3.6, "over_this_start,_with_that_move_but_no_barrier_eV": {"r²SCAN": 2.85, "HSE06": 3.1, "DD-PBE0": 3.99, "HISS": 3.67, "HSE06, relaxed": 3.16}}, "−1": {"away_Å": 0.2, "over_this_start,_with_that_move_but_no_barrier_eV": {"HSE06, relaxed": 2.23}}}, "search": "22 relaxations at neighbouring places, 29 NEBs and 23 saddles, some of which may be the same", "hops": [{"hop": "the spare oxide ion moves on", "the_spare's_place_moves,_whichever_O_takes_it,_by_Å": 2.37, "saddles_on_the_way": 4, "film's_change": {"furthest_move": "O by 2.37 Å", "move_over_0.5_Å": "10 O, 4 Ga and 2 Zn", "bonds_broken": "2 In–O, 5 Ga–O and 6 Zn–O", "bonds_made": "3 In–O, 4 Ga–O and 4 Zn–O"}, "saddle": {"its_unstable_mode_moves_most": "Ga", "moving_O's_metals": "Ga at 1.88 Å (5 O), Zn at 1.98 Å (4 O), Ga at 2.06 Å (5 O)", "atoms_within_3.5_Å_of_the_moving_O_xyz": "O 0.00 0.00 0.00; Ga -0.57 -1.57 0.87; Zn -1.38 0.99 -1.01; Ga 1.05 0.99 1.47; O 0.33 -0.59 2.49; Ga 1.40 -1.40 -1.83; O 2.59 -1.17 -0.54; O 1.93 2.16 0.29; O -1.32 -2.70 -0.49; O -3.05 0.59 0.17; O -0.59 2.18 -2.23; O -2.08 -1.44 2.00; O 0.58 -0.48 -3.15; O 0.77 -3.03 0.92; O 2.70 0.20 2.18", "imaginary_wavenumber_cm⁻¹": 109}, "end": {"it_is": "an oxide ion", "its_anions": [{"atom": "O", "its_metals_(and_how_many_O_each_has)": "Ga at 1.85 Å (5 O), Zn at 1.95 Å (4 O), In at 2.12 Å (6 O)", "Bader_charge_e": -1.31}]}, "end_over_the_start_eV": {"r²SCAN": 0.62, "HSE06": 0.57, "DD-PBE0": 0.56, "HISS": 0.45, "HSE06, relaxed": 0.57}, "barrier_eV": {"r²SCAN": 1.26, "HSE06": 1.26, "DD-PBE0": 1.29, "HISS": 1.28, "HSE06, relaxed": 1.27}, "barrier's_range_across_methods": {"eV": 0.03, "percent_of_their_mean": 3}, "zero-point_change_eV": 0.0, "rates": {"100 °C": {"prefactor_THz": 3.4, "log10_of_the_rate_per_second": {"r²SCAN": -4.4, "HSE06": -4.5, "DD-PBE0": -4.9, "HISS": -4.8, "HSE06, relaxed": -4.6}, "range_in_decades": 0.4}, "250 °C": {"prefactor_THz": 3.7, "log10_of_the_rate_per_second": {"r²SCAN": 0.5, "HSE06": 0.4, "DD-PBE0": 0.2, "HISS": 0.2, "HSE06, relaxed": 0.4}, "range_in_decades": 0.3}, "400 °C": {"prefactor_THz": 3.9, "log10_of_the_rate_per_second": {"r²SCAN": 3.2, "HSE06": 3.1, "DD-PBE0": 2.9, "HISS": 3.0, "HSE06, relaxed": 3.1}, "range_in_decades": 0.2}}, "notes": ["Much of the cell rearranges on the way, so its barrier and prefactor may depend strongly on the cell's size."]}, {"hop": "the spare oxide ion moves on", "the_spare's_place_moves,_whichever_O_takes_it,_by_Å": 4.42, "saddles_on_the_way": 2, "film's_change": {"furthest_move": "O by 1.75 Å", "move_over_0.5_Å": "10 O, 5 Ga, 2 Zn and 1 In", "bonds_broken": "1 In–O, 5 Ga–O and 8 Zn–O", "bonds_made": "2 In–O, 6 Ga–O and 3 Zn–O"}, "saddle": {"its_unstable_mode_moves_most": "Ga", "moving_O's_metals": "Ga at 1.78 Å (4 O), Zn at 1.89 Å (4 O)", "atoms_within_3.5_Å_of_the_moving_O_xyz": "O 0.00 0.00 0.00; Ga -0.65 -1.31 1.02; Zn -1.33 1.22 -0.58; Ga 1.55 -1.31 -1.89; O 0.55 -0.16 -2.87; O -1.48 -2.61 -0.05; O 0.73 -2.63 1.32; O -0.73 2.55 -1.75; O -3.03 0.93 0.50; O -1.95 -1.05 2.35; O 2.82 -1.46 -0.64; O 0.34 0.45 3.27; O 0.41 -2.73 -1.90; O -2.61 0.29 -2.09; Zn 2.80 2.03 -0.33; Ga 1.23 1.98 2.58; In -1.13 -1.50 -2.94; O 1.72 2.87 1.00", "imaginary_wavenumber_cm⁻¹": 140}, "end": {"it_is": "an oxide ion", "its_anions": [{"atom": "O", "its_metals_(and_how_many_O_each_has)": "Ga at 1.88 Å (5 O), Ga at 1.93 Å (5 O), Zn at 2.05 Å (4 O), Zn at 2.06 Å (4 O)", "Bader_charge_e": -1.32}]}, "end_over_the_start_eV": {"r²SCAN": 0.71, "HSE06": 0.53, "DD-PBE0": 0.4, "HISS": 0.05, "HSE06, relaxed": 0.53}, "barrier_eV": {"r²SCAN": 1.63, "HSE06": 1.56, "DD-PBE0": 1.48, "HISS": 1.23, "HSE06, relaxed": 1.57}, "barrier's_range_across_methods": {"eV": 0.4, "percent_of_their_mean": 27}, "zero-point_change_eV": 0.15, "rates": {"100 °C": {"prefactor_THz": 0.008, "log10_of_the_rate_per_second": {"r²SCAN": -12.1, "HSE06": -11.1, "DD-PBE0": -10.1, "HISS": -6.7, "HSE06, relaxed": -11.3}, "range_in_decades": 5.4}, "250 °C": {"prefactor_THz": 0.017, "log10_of_the_rate_per_second": {"r²SCAN": -5.5, "HSE06": -4.8, "DD-PBE0": -4.0, "HISS": -1.6, "HSE06, relaxed": -4.9}, "range_in_decades": 3.8}, "400 °C": {"prefactor_THz": 0.024, "log10_of_the_rate_per_second": {"r²SCAN": -1.8, "HSE06": -1.3, "DD-PBE0": -0.7, "HISS": 1.2, "HSE06, relaxed": -1.4}, "range_in_decades": 3.0}}, "notes": ["Much of the cell rearranges on the way, so its barrier and prefactor may depend strongly on the cell's size."]}], "barriers_of_the_other_hops_that_were_found,_in_r²SCAN_at_the_lower_cutoff_eV": [2.05, 2.13, 2.32]}, {"charge": "0", "start": {"it_is": "a peroxide ion", "bonds": ["O–O at 1.490 Å"], "its_anions": [{"atom": "O", "its_metals_(and_how_many_O_each_has)": "Zn at 2.08 Å (5 O), In at 2.12 Å (5 O)", "Bader_charge_e": -0.69}, {"atom": "O", "its_metals_(and_how_many_O_each_has)": "Ga at 1.85 Å (4 O), Zn at 2.13 Å (5 O), Zn at 2.26 Å (5 O)", "Bader_charge_e": -0.73}]}, "other_charges'_lowest_forms,_with_electrons_at_the_conduction_edge": {"−1": {"away_Å": 3.5, "over_this_start,_with_that_move_but_no_barrier_eV": {"HSE06, relaxed": -0.93}}, "−2": {"away_Å": 3.6, "over_this_start,_with_that_move_but_no_barrier_eV": {"r²SCAN": -2.85, "HSE06": -3.1, "DD-PBE0": -3.99, "HISS": -3.67, "HSE06, relaxed": -3.16}}}, "search": "36 relaxations at neighbouring places, 17 NEBs and 21 saddles, some of which may be the same", "hops": [{"hop": "the O–O bond passes to another pair of O", "saddles_on_the_way": 1, "film's_change": {"furthest_move": "O by 1.61 Å", "move_over_0.5_Å": "6 O, 2 Zn and 1 Ga", "bonds_broken": "2 Ga–O and 4 Zn–O", "bonds_made": "2 Ga–O and 4 Zn–O"}, "saddle": {"its_unstable_mode_moves_most": "O", "bonds": ["O–O at 1.921 Å", "O–O at 1.924 Å"], "its_anions": [{"atom": "O", "its_metals_(and_how_many_O_each_has)": "Ga at 2.03 Å (5 O), Zn at 2.11 Å (4 O), In at 2.21 Å (6 O), Zn at 2.34 Å (5 O), Zn at 2.48 Å (5 O)", "Bader_charge_e": -1.07}, {"atom": "O", "its_metals_(and_how_many_O_each_has)": "Zn at 1.98 Å (5 O), Ga at 2.04 Å (5 O), In at 2.11 Å (5 O)", "Bader_charge_e": -1.03}, {"atom": "O", "its_metals_(and_how_many_O_each_has)": "Ga at 1.92 Å (5 O), Zn at 2.05 Å (5 O), Zn at 2.42 Å (5 O)", "Bader_charge_e": -0.68}], "moving_O's_metals": "Ga at 1.92 Å (5 O), Zn at 2.05 Å (5 O), Zn at 2.42 Å (5 O)", "atoms_within_3.5_Å_of_the_moving_O_xyz": "O 0.00 0.00 0.00; Ga -0.99 -0.96 1.33; O 1.77 0.54 0.51; O -1.89 -0.16 -0.33; Zn 1.15 -0.68 -1.55; Zn -1.55 1.77 -0.54; O 0.78 1.05 -2.36; O 0.52 -1.32 2.33; O 0.09 2.72 0.27; Zn 0.90 1.92 1.85; Zn 1.50 2.27 -1.04; Ga 2.21 -0.60 2.13; O -1.63 -2.63 0.74; O 0.34 -2.25 -2.28; O -2.19 -0.11 2.55", "imaginary_wavenumber_cm⁻¹": 315}, "end": {"it_is": "a peroxide ion", "bonds": ["O–O at 1.470 Å"], "its_anions": [{"atom": "O", "its_metals_(and_how_many_O_each_has)": "Ga at 2.03 Å (5 O), Zn at 2.18 Å (4 O), In at 2.32 Å (6 O)", "Bader_charge_e": -0.74}, {"atom": "O", "its_metals_(and_how_many_O_each_has)": "Ga at 1.89 Å (4 O), Zn at 2.00 Å (5 O)", "Bader_charge_e": -0.69}]}, "end_over_the_start_eV": {"r²SCAN": -0.13, "HSE06": -0.13, "DD-PBE0": -0.13, "HISS": -0.14, "HSE06, relaxed": -0.12}, "barrier_eV": {"r²SCAN": 0.91, "HSE06": 1.31, "DD-PBE0": 1.43, "HISS": 1.67, "HSE06, relaxed": 1.29}, "barrier's_range_across_methods": {"eV": 0.76, "percent_of_their_mean": 58}, "zero-point_change_eV": -0.05, "rates": {"100 °C": {"prefactor_THz": 8.2, "log10_of_the_rate_per_second": {"r²SCAN": 0.6, "HSE06": -4.8, "DD-PBE0": -6.3, "HISS": -9.7, "HSE06, relaxed": -4.5}, "range_in_decades": 10.3}, "250 °C": {"prefactor_THz": 6.2, "log10_of_the_rate_per_second": {"r²SCAN": 4.0, "HSE06": 0.2, "DD-PBE0": -0.9, "HISS": -3.3, "HSE06, relaxed": 0.4}, "range_in_decades": 7.3}, "400 °C": {"prefactor_THz": 5.4, "log10_of_the_rate_per_second": {"r²SCAN": 5.9, "HSE06": 2.9, "DD-PBE0": 2.1, "HISS": 0.2, "HSE06, relaxed": 3.1}, "range_in_decades": 5.7}}}], "barriers_of_the_other_hops_that_were_found,_in_r²SCAN_at_the_lower_cutoff_eV": [1.18, 1.26, 1.99, 2.2, 2.42], "notes": ["r²SCAN's search also met a minimum 0.26 eV under the start, with the defect 3.3 Å away and 4 of the atoms moved by over 0.5 Å.", "In r²SCAN, HSE06, DD-PBE0, HISS and relaxed HSE06, another charge's lowest form lies under the top of every hop that was found, so it may sooner change its charge in a film that has free electrons. Doing so in place may take more."]}], "note_on_the_runs": "A run of rough relaxations has up to four, with the time of all and the steps of the longest.", "run_times": ["rough r²SCAN relaxations of a search, in our DFT code, 15 runs (169 atoms): 490 to 2,873 s each on 4 vCPUs (AMD EPYC, AMD EPYC 9755, Intel Xeon).", "rough r²SCAN bands, with their saddles and descents, in our DFT code, 46 runs (169 atoms): 197 to 6,915 s each on 4 vCPUs (AMD EPYC, AMD EPYC 9755, Intel Xeon).", "r²SCAN saddle search and single point, in our DFT code, 3 runs (169 atoms): 404 to 574 s each on 8 vCPUs (AMD EPYC, Intel Xeon).", "single points in HSE06, DD-PBE0, HISS, with the search for lower states, in our DFT code, 6 runs (169 atoms): 39 to 54 s each on one H100.", "HSE06 saddle search and single point, in our DFT code, 3 runs (169 atoms): 29 to 63 s each on one H100.", "r²SCAN relaxation and single point, in our DFT code, 3 runs (169 atoms): 258 to 422 s each on 8 vCPUs (AMD EPYC, AMD EPYC 9755, Intel Xeon).", "HSE06 relaxation and single point, in our DFT code, 3 runs (169 atoms): 22 to 31 s each on one H100.", "the whole cell's rough r²SCAN force constants, by finite differences, in our DFT code, 5 runs (169 atoms): 166 to 203 s each on one H100."]}